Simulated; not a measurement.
{"property": "local vibrational modes of a defect", "host": "4H-SiC", "formula": "SiC", "defect": "S on a site of C paired with Si on a site of C", "symbol": "S_C–Si_C", "charge": "0", "space_group_of_the_host": "P6_3mc", "series": ["Local modes of Si on a site of C paired with another defect, in 4H-SiC", "Local modes of S_C–Si_C in 4H-SiC, by charge", "Local modes of S_C–Si_C(0) across hosts"], "method": "Every value is calculated by DFT, and not measured, in the plane-wave PAW program VASP 6.6.1, and is in the meta-GGA r²SCAN unless it's under another method's name. The cell has 96 sites, on the lattice of r²SCAN in our DFT code, with one mean-value k-point, a cutoff of 500 eV and the PAW files C_GW_new, S_GW and Si. Each run began with a rough one in PBEsol. The form and spin that it starts from were the lowest at this charge in HSE06, in a search of many sites, shapes and spins in our DFT code, on an earlier build, in which this charge is stable for some Fermi levels. That leaves out states whose carrier spreads into the host's bands. Such a search misses a lower form in about 4% of cases. r²SCAN relaxed that start, and moved the light atom (Si#1) by ±0.02 Å along three axes. The other force constants began as the perfect supercell's in r²SCAN, with guessed springs for new bonds. Those that a local mode needs were then calculated, by further moves along it, until at least 95% of it lay along calculated moves. That analysis is by our own code. To compare methods, the screened hybrid HSE06 and the GGAs PBEsol and RPBE were each set to relax the defect in that cell, and to move it there along the highest of those modes, up to three (only the highest of a degenerate set), allowing for a small change in their shape. All keep that one lattice. Each method's own would change its values. There is no dispersion term, spin–orbit coupling, temperature or zero-point expansion of the lattice.", "lab_check": "For modes of heavier atoms, r²SCAN passed a check against 45 measured lines in semiconductors, with none in an oxide. It found no mode for one. Its harmonic values of the rest were 2.0% off on average and 9% at worst, and its changes between defects in one host were 8% off, with the right sign in 269 of the 270 that were over 3%. HSE06 was about 2% off, and PBEsol and RPBE 3 to 4% too low. Over both H and heavier atoms, 45 isotope shifts were 4.6% off. Most of the measured lines were read in abstracts, reviews and tables, and no mode in a gap of the host's bands was among them.", "known_error": "In 95 defects in oxides, nitrides and other crystals with wide gaps, a cell of about twice this size changed local modes by 0.5% on average and 2.6% at most, but for one that relaxed otherwise. A 2×2×2 k-mesh changed those of about 120 defects by 0.2% on average and 3% at most. Harder PAW files at 950 eV changed 115 defects' modes by 0.5% on average and 7% at most. Moving every atom changed three defects' by at most 0.2%. A mode near a band's edge can count as local in one cell and not in another, and one can be missed if it's weakly localised, above all in a gap, or if it lies mostly on a displaced neighbour. Under 1,000 cm⁻¹ HSE06's values, which come from its forces, are now and then rough. ", "definitions": "A local mode here lies outside the perfect crystal's phonon bands (over 1% above their top, or in a gap and 2.5% clear of them), and has at least 30% of its kinetic energy on the light atoms and their neighbours. The defect's other atoms may have modes of their own, which are given apart, and only where they were calculated and lie over 2% above the bands. The point group is that of the atoms within about 3 Å of the defect, to 0.05 Å. Modes that it makes degenerate are given as one, at their mean, since the cell's shape and its k-points can split them, and can lower the point group too. Wavenumbers are harmonic unless they're called anharmonic, and are for each element's commonest isotope. Whether a mode shows in infrared absorption or Raman scattering isn't calculated. A light atom's force constants and own wavenumbers are with every other atom held, along its three principal axes, and aren't lines of a spectrum. Its quartiles are those of the wavenumbers among which its kinetic energy along that axis is shared once all atoms move. Inside the host's bands these are rough, since they rest mostly on the perfect crystal's force constants, and are no sharp lines. A small v is a vacancy.", "structure_in_r²SCAN": {"shape": "One S lies on a 4-fold site of C, with 4 Si at 2.16 to 2.40 Å. One Si lies on a 4-fold site of C, with 4 Si at 2.13 to 2.15 Å. Those two atoms are 3.22 Å apart. Of the host's other atoms, these have drawn together: Si–Si from 3.08 to 2.51 Å, Si–Si from 3.08 to 2.56 Å and Si–Si from 3.08 to 2.57 Å.", "point_group": "C1", "atoms_Å": {"Si#1": "0.000 0.000 0.000", "Si#2": "1.797 1.044 0.483", "Si#3": "0.036 -2.011 0.744", "Si#4": "-1.725 1.034 0.748", "Si#5": "0.042 0.017 -2.154", "Si#6": "1.576 3.266 3.392", "S#7": "1.586 0.988 2.628"}, "largest_force_left_eV/Å": 0.002}, "electrons_in_r²SCAN": {"net_spin_μB": 0, "least_gap_within_one_spin_at_the_k_point_eV": 0.93, "energies_of_other_net_spins_above_it_unrelaxed_eV": {"2 μB": 0.81}}, "top_of_the_host's_phonon_bands_in_r²SCAN": "956 cm⁻¹, from the force constants of a perfect cell of 160 sites. Those lack the long-range field of the longest longitudinal optical waves, which may lie higher, or in a gap. Without that field a gap among the optical bands can also close, and a mode in it then isn't listed.", "local_modes": [{"r²SCAN_wavenumber_cm⁻¹": 687, "degeneracy": 1, "lies": "in the gap between the host's phonon bands, from 627 to 740 cm⁻¹", "shares_of_its_kinetic_energy": {"Si#1": 0.48, "Si#2": 0.14, "Si#3": 0.12, "Si#4": 0.06, "Si#5": 0.05}, "moves_for_a_longest_of_1": {"Si#1": "-0.71 -0.53 0.47", "Si#2": "0.45 0.27 0.16", "Si#3": "0.02 0.45 -0.19", "Si#4": "0.30 -0.14 -0.15", "Si#5": "0.04 0.04 -0.33"}, "changes_of_bonds_with_those_moves": {"Si#1–Si#2": 1.29, "Si#1–Si#3": -1.14, "Si#1–Si#4": -0.84, "Si#1–Si#5": 0.82}, "direction_of_Si#1's_move": "62° from the c axis", "isotopes_in_r²SCAN": [{"change": "³⁰Si in place of ²⁸Si at Si#1", "wavenumber_cm⁻¹": 676, "shift_cm⁻¹": -11.1}], "by_method_cm⁻¹": {"r²SCAN": 687, "HSE06": 687, "PBEsol": 666, "RPBE": 675}, "methods'_range_as_%_of_their_mean": 3.1}, {"r²SCAN_wavenumber_cm⁻¹": 676, "degeneracy": 1, "lies": "in the gap between the host's phonon bands, from 627 to 740 cm⁻¹", "shares_of_its_kinetic_energy": {"Si#1": 0.44, "Si#4": 0.22, "Si#3": 0.17}, "moves_for_a_longest_of_1": {"Si#1": "0.54 -0.83 -0.14", "Si#3": "-0.02 0.58 -0.20", "Si#4": "-0.57 0.36 0.24", "Si#5": "-0.03 0.04 0.14"}, "changes_of_bonds_with_those_moves": {"Si#1–Si#3": -1.36, "Si#1–Si#4": 1.59, "Si#1–Si#5": -0.28}, "direction_of_Si#1's_move": "82° from the c axis", "isotopes_in_r²SCAN": [{"change": "³⁰Si in place of ²⁸Si at Si#1", "wavenumber_cm⁻¹": 666, "shift_cm⁻¹": -10.0}], "by_method_cm⁻¹": {"r²SCAN": 676, "HSE06": 675, "PBEsol": 656, "RPBE": 665}, "methods'_range_as_%_of_their_mean": 2.9}, {"r²SCAN_wavenumber_cm⁻¹": 653, "degeneracy": 1, "lies": "in the gap between the host's phonon bands, from 627 to 740 cm⁻¹", "shares_of_its_kinetic_energy": {"Si#1": 0.4, "Si#5": 0.21, "Si#2": 0.16}, "moves_for_a_longest_of_1": {"Si#1": "0.46 0.16 0.87", "Si#2": "-0.53 -0.31 -0.15", "Si#3": "0.00 0.17 -0.07", "Si#4": "0.04 -0.03 -0.03", "Si#5": "-0.06 0.01 -0.73"}, "changes_of_bonds_with_those_moves": {"Si#1–Si#2": -1.3, "Si#1–Si#3": -0.34, "Si#1–Si#5": 1.58}, "direction_of_Si#1's_move": "29° from the c axis", "isotopes_in_r²SCAN": [{"change": "³⁰Si in place of ²⁸Si at Si#1", "wavenumber_cm⁻¹": 645, "shift_cm⁻¹": -8.6}], "by_method_cm⁻¹": {"r²SCAN": 653, "HSE06": 654, "PBEsol": 635, "RPBE": 642}, "methods'_range_as_%_of_their_mean": 3.0}], "light_atoms_in_r²SCAN": [{"atom": "Si#1", "neighbours_Å": {"Si#2": 2.133, "Si#3": 2.145, "Si#4": 2.146, "Si#5": 2.154}, "principal_axes": [{"axis": "-0.72 -0.50 0.48", "force_constant_eV/Å²": 30.1, "own_wavenumber_cm⁻¹": 541, "quartiles_cm⁻¹": [240, 690, 690]}, {"axis": "-0.54 0.84 0.07", "force_constant_eV/Å²": 28.1, "own_wavenumber_cm⁻¹": 523, "quartiles_cm⁻¹": [240, 530, 680]}, {"axis": "-0.43 -0.21 -0.88", "force_constant_eV/Å²": 25.7, "own_wavenumber_cm⁻¹": 500, "quartiles_cm⁻¹": [220, 510, 650]}]}], "bonds_by_method_Å": {"mean from Si#1 to Si#2, Si#3, Si#4 and Si#5": {"r²SCAN": 2.145, "HSE06": 2.148, "PBEsol": 2.153, "RPBE": 2.15}}, "host_crystal": {"primitive_cell_Å": ["3.0779 0.0000 0.0000", "-1.5390 2.6655 0.0000", "0.0000 0.0000 10.0772"], "supercell_matrices": {"96 sites": [[4, 2, 0], [-2, 2, 0], [1, 2, 1]]}}, "run_times": ["r²SCAN relaxation, force constants and local modes, in VASP, in the small cell (96 atoms): 1,365 s on 16 vCPUs (AMD EPYC).", "HSE06 relaxation and displacements, in VASP, in the small cell (96 atoms): 1,234 s on 32 vCPUs (Intel Xeon).", "PBEsol relaxation and displacements, in VASP, in the small cell (96 atoms): 274 s on 16 vCPUs (AMD EPYC).", "RPBE relaxation and displacements, in VASP, in the small cell (96 atoms): 492 s on 16 vCPUs (AMD EPYC).", "r²SCAN single point at another spin, in VASP, in the small cell (96 atoms): 95 s on 16 vCPUs (AMD EPYC)."]}